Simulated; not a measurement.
{"title": "Ordered monolayers of R–COOH (R = pentafluorophenyl) on bare RuAl(110)", "method": "Plane-wave PAW DFT in VASP 6.6.1, at 0 K with no vibrations. rev-vdW-DF2 relaxed the structures, and r²SCAN+rVV10, optB88-vdW and BEEF-vdW are single points on those. The three vdW-DFs use VASP's recommended PAW datasets at 500 eV, and r²SCAN+rVV10 harder ones at 600 eV. The single points have real-space projectors, a dipole correction and on a metal a finer mesh of k-points than the relaxations. Smearing is Gaussian, of 0.15 eV on a metal and otherwise 0.03, and energies are extrapolated to none. At each density, rigid molecules with extended chains were packed from random starts, the learned potential PET-MAD-S with D3 relaxed and varied the best of those, and DFT relaxed the lowest few. The free molecule is the lowest of up to four conformers, with its chain extended. Further searches started with a ring lying flat on the face, and at each density also with an upright molecule beside it. That one had to stay bound to the face.", "known_errors": "This kind of calculation missed our marks against measured monolayers, each of which was compared at its measured density, or else at the one with the lowest energy per molecule. For 33 layers the change of work function was off by 0.5 to 0.6 eV (69 to 87%, by the functional), mostly too negative, which is about as poor as guessing one value. Only 8 of those were measured from a clean face, and there rev-vdW-DF2 was off by 0.4 eV (56%). The tilts of 22 were off by 23° (109%), mostly too large. The thicknesses of 13 were off by 18%, and the densities of 18 by 19%, both mostly too small. The energies are unchecked. A second, harder search of 55 random layers found a packing over 0.1 eV lower for 3 of them, by up to 0.3 eV (16%). It moved their changes of work function, which depend strongly on the packing, by about 0.14 eV (12%) on average, and by up to 1.6 eV. Finer k-points moved 16 layers' energies by at most 0.02 eV (0.3% on average). The layer is a perfect crystal with at most three molecules in its cell, on a flat face. So small a cell can space the heads unevenly, which overstates a layer's crowding. A real layer has disordered chains, domains and pinholes, and may rebuild the face, as thiolates do on Cu, Ag and Au by binding adatoms. The search started from the stated form of the head, with acidic protons free to move, so another form may be lower. No barrier to forming the layer, or to its falling apart, was calculated. The energies leave out the entropy that a gas loses on binding, and any solvent, so they don't by themselves say which density forms. ", "face": {"name": "bare RuAl(110)", "made": "The slab was cut from the bulk crystal, with 4 atomic layers. The lowest 2 are held at the bulk's places. It keeps the lattice constants of r²SCAN+rVV10, and was relaxed again in each layer's own cell.", "caveat": "In r²SCAN+rVV10 this slab is slightly lower with weak magnetic moments, which may be an artefact of the functional."}, "molecule": {"formula": "C₇HF₅O₂", "smiles": "OC(=O)c1c(F)c(F)c(F)c(F)c1F", "R": "pentafluorophenyl"}, "equation": "R–COOH → RCOO* + ½ H₂", "notation": "* marks what is on the face, and a negative energy is downhill from the clean face and the gas. A tilt is from the face's normal, and the thickness runs from the clean face's highest atom to each molecule's highest, both other than H, and is averaged over the cell's molecules. The change of work function is that of the vacuum level over the face, against that under the slab.", "layers": [{"molecules_per_nm²": 3.99, "area_per_molecule_Å²": 25.1, "molecules_in_the_cell": 2, "k_points": "6×6", "energy_of_the_equation_per_molecule_eV": {"rev-vdW-DF2": -1.81, "r²SCAN+rVV10": -1.95, "optB88-vdW": -2.12, "BEEF-vdW": -1.57}, "energy_per_area_in_rev-vdW-DF2_eV_per_nm²": -7.2, "change_of_work_function_eV": {"rev-vdW-DF2": 0.16, "r²SCAN+rVV10": 0.07, "optB88-vdW": 0.22, "BEEF-vdW": 0.3}, "work_function_of_the_clean_slab_eV": {"rev-vdW-DF2": 4.94, "r²SCAN+rVV10": 4.82, "optB88-vdW": 4.92, "BEEF-vdW": 4.92}, "tilt_of_each_tail_degrees": [15, 16], "thickness_Å": 8.1, "each_molecule's_bonds_to_the_face_Å": ["O–Al 1.89, O–Ru 2.13", "O–Al 1.90, O–Ru 2.13"], "packings_relaxed_with_the_potential": 80, "DFT's_other_packings_above_it_eV_per_molecule": [0.02, 0.03]}, {"molecules_per_nm²": 3.19, "area_per_molecule_Å²": 31.3, "molecules_in_the_cell": 2, "k_points": "4×8", "energy_of_the_equation_per_molecule_eV": {"rev-vdW-DF2": -1.76, "r²SCAN+rVV10": -1.87, "optB88-vdW": -2.01, "BEEF-vdW": -1.5}, "energy_per_area_in_rev-vdW-DF2_eV_per_nm²": -5.6, "change_of_work_function_eV": {"rev-vdW-DF2": 0.24, "r²SCAN+rVV10": 0.19, "optB88-vdW": 0.3, "BEEF-vdW": 0.39}, "work_function_of_the_clean_slab_eV": {"rev-vdW-DF2": 4.94, "r²SCAN+rVV10": 4.82, "optB88-vdW": 4.92, "BEEF-vdW": 4.91}, "tilt_of_each_tail_degrees": [1, 6], "thickness_Å": 8.4, "each_molecule's_bonds_to_the_face_Å": ["O–Al 1.90, O–Ru 2.12", "O–Ru 2.10, O–Ru 2.12"], "packings_relaxed_with_the_potential": 80, "DFT's_other_packings_above_it_eV_per_molecule": [0.05, 0.07]}, {"molecules_per_nm²": 2.66, "area_per_molecule_Å²": 37.6, "molecules_in_the_cell": 2, "k_points": "4×6", "energy_of_the_equation_per_molecule_eV": {"rev-vdW-DF2": -1.81, "r²SCAN+rVV10": -2.07, "optB88-vdW": -1.95, "BEEF-vdW": -1.05}, "energy_per_area_in_rev-vdW-DF2_eV_per_nm²": -4.8, "change_of_work_function_eV": {"rev-vdW-DF2": 0.21, "r²SCAN+rVV10": 0.14, "optB88-vdW": 0.26, "BEEF-vdW": 0.33}, "work_function_of_the_clean_slab_eV": {"rev-vdW-DF2": 4.93, "r²SCAN+rVV10": 4.81, "optB88-vdW": 4.92, "BEEF-vdW": 4.91}, "tilt_of_each_tail_degrees": [78, 48], "thickness_Å": 4.7, "each_molecule's_bonds_to_the_face_Å": ["O–Al 1.90, O–Al 1.91, C–Ru 2.15, C–Ru 2.19, C–Ru 2.21, O–Ru 2.21, C–Ru 2.25", "O–Al 1.95, O–Al 2.16, O–Ru 2.24, O–Ru 2.33"], "packings_relaxed_with_the_potential": 63, "DFT's_other_packings_above_it_eV_per_molecule": [0.16, 0.18], "doubts": ["Some of these results are doubtful; see the notes after them."], "notes_on_the_results": {"doubts": ["A ring has leant over, and binds the metal through its own carbons, so its values are unlike an upright layer's, which in BEEF-vdW is often the lower."]}}], "between_the_densities": {"molecules_per_nm²_with_the_lowest_energy_per_molecule": {"rev-vdW-DF2": 3.99, "r²SCAN+rVV10": 2.66, "optB88-vdW": 3.99, "BEEF-vdW": 3.99}, "one_density_is_within_0.05_eV_of_the_lowest_in_every_method": false, "energy_of_each_added_molecule_eV": {"from 2.66 to 3.19 per nm²": {"rev-vdW-DF2": -1.5, "r²SCAN+rVV10": -0.9, "optB88-vdW": -2.3, "BEEF-vdW": -3.7}, "from 3.19 to 3.99 per nm²": {"rev-vdW-DF2": -2.0, "r²SCAN+rVV10": -2.3, "optB88-vdW": -2.5, "BEEF-vdW": -1.9}}, "note": "An added molecule's energy is a small difference between two layers, which magnifies their errors several times."}, "structure_of_one_layer": {"molecules_per_nm²": 3.99, "cell_Å": [[-5.954, 4.21, 0.0], [-5.954, -4.21, 0.0], [0.0, 0.0, 30.0]], "atoms_Å": ["Ru -5.95 2.10 1.00 held", "Al -4.47 0.00 1.00 held", "Ru -5.95 0.00 3.10 held", "Al -4.47 2.10 3.10 held", "Ru -5.97 2.10 5.23", "Al -10.43 0.00 5.17", "Ru -5.94 -4.19 7.36", "Al -4.49 -2.10 7.29", "Ru -2.98 2.10 1.00 held", "Al -1.49 0.00 1.00 held", "Ru -2.98 0.00 3.10 held", "Al -7.44 -2.10 3.10 held", "Ru -2.96 2.10 5.23", "Al -7.42 -0.00 5.21", "Ru -8.96 0.02 7.22", "Al -7.45 2.11 7.48", "Ru -5.95 -2.10 1.00 held", "Al -10.42 0.00 1.00 held", "Ru 0.00 0.00 3.10 held", "Al -4.47 -2.10 3.10 held", "Ru -5.97 -2.11 5.23", "Al -4.48 -0.00 5.17", "Ru -5.94 0.02 7.37", "Al -4.49 2.11 7.29", "Ru -2.98 -2.10 1.00 held", "Al -7.44 0.00 1.00 held", "Ru -8.93 0.00 3.10 held", "Al -7.44 2.10 3.10 held", "Ru -2.96 -2.11 5.23", "Al -1.46 -0.00 5.21", "Ru -3.01 0.02 7.22", "Al -7.45 -2.10 7.46", "O -6.17 -0.11 9.48", "C -7.05 -0.87 9.98", "O -7.72 -1.75 9.30", "C -7.40 -0.74 11.42", "C -6.60 -0.01 12.32", "F -5.46 0.58 11.92", "C -6.93 0.12 13.67", "F -6.14 0.81 14.50", "C -8.09 -0.47 14.16", "F -8.42 -0.36 15.45", "C -8.92 -1.19 13.29", "F -10.05 -1.75 13.76", "C -8.57 -1.32 11.95", "F -9.45 -1.99 11.18", "O -6.16 4.11 9.48", "C -7.04 3.35 10.00", "O -7.70 2.46 9.34", "C -7.37 3.51 11.43", "C -6.48 4.12 12.34", "F -5.27 4.55 11.94", "C -6.80 4.30 13.68", "F -5.92 4.89 14.52", "C -8.03 3.87 14.16", "F -8.36 4.05 15.45", "C -8.93 3.25 13.30", "F -10.13 2.84 13.76", "C -8.60 3.08 11.96", "F -9.54 2.52 11.18"]}, "run_times": ["rev-vdW-DF2 relaxation of a molecule in VASP, with the learned potential PET-MAD-S choosing the steps, 2 runs (15 atoms): 304 to 451 s each on 32 vCPUs (AMD EPYC).", "single points of a molecule in VASP, in rev-vdW-DF2, optB88-vdW, BEEF-vdW (15 atoms): 378 s on 32 vCPUs (AMD EPYC).", "single points of a molecule in VASP, in r²SCAN+rVV10 (15 atoms): 400 s on 32 vCPUs (AMD EPYC).", "rev-vdW-DF2 relaxation of a molecule in VASP, with the learned potential PET-MAD-S choosing the steps (2 atoms): 160 s on 8 vCPUs (AMD EPYC).", "single points of a molecule in VASP, in rev-vdW-DF2, optB88-vdW, BEEF-vdW (2 atoms): 206 s on 8 vCPUs (AMD EPYC).", "single points of a molecule in VASP, in r²SCAN+rVV10 (2 atoms): 183 s on 8 vCPUs (AMD EPYC).", "search over packings with the learned potential PET-MAD-S and D3, 5 runs (60 to 76 atoms): 283 to 637 s each on 32 vCPUs (AMD EPYC, Intel Xeon).", "rev-vdW-DF2 relaxation in VASP, with the learned potential PET-MAD-S choosing the steps, 8 runs (60 to 76 atoms): 547 to 4,290 s each on 32 vCPUs (AMD EPYC, Intel Xeon).", "rev-vdW-DF2 relaxation in VASP, with the learned potential PET-MAD-S choosing the steps, 13 runs (24 to 48 atoms): 639 to 1,866 s each on 16 vCPUs (AMD EPYC, Intel Xeon).", "single points in VASP, in rev-vdW-DF2, optB88-vdW, BEEF-vdW, 5 runs (60 to 76 atoms): 2,443 to 4,115 s each on 32 vCPUs (AMD EPYC, Intel Xeon).", "single points in VASP, in rev-vdW-DF2, optB88-vdW, BEEF-vdW, 7 runs (24 to 48 atoms): 1,468 to 3,586 s each on 16 vCPUs (AMD EPYC).", "single points in VASP, in r²SCAN+rVV10, 6 runs (32 to 76 atoms): 1,733 to 4,870 s each on 32 vCPUs (AMD EPYC).", "single points in VASP, in rev-vdW-DF2, with spin, 3 runs (60 to 76 atoms): 645 to 707 s each on 32 vCPUs (AMD EPYC, Intel Xeon).", "search over packings with the learned potential PET-MAD-S and D3, 2 runs (38 atoms): 168 to 259 s each on 16 vCPUs (AMD EPYC, Intel Xeon)."]}